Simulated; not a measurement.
{"material": "Pnma TiSi(001) on Cmc2₁ Ag₂GeS₃(100)", "family": "metals on semiconductors and insulators", "design": {"substrate": "Ag2GeS3", "film": "TiSi", "fit": 1}, "method": "One abrupt interface between two stoichiometric slabs in vacuum, at 0 K, with the film strained to the substrate. Indices are on the axes of each space group's standard setting. Each crystal was relaxed beforehand in r²SCAN+rVV10 in VASP. The learned potential PET-MAD ranked its faces and endings, and with D3 chose the arrangement, and but for magnetic metals and some other magnets set the film's thinning and inner displacements and each slab's far face, which DFT holds as they are. r²SCAN+rVV10 in our DFT code (PAW, 480 eV, dipole correction) relaxed up to 6 Å on each side of the interface, and the same atoms of each slab alone, for up to three pairs of endings. The values are those of the pair with the highest work of separation less the cost of its two cuts, which is the potential's less what the bare slabs gain in DFT. Band edges are those of the unstrained bulk crystals in HSE06, plus any spin–orbit shift from r²SCAN in VASP, lined up by the atoms' potentials in each slab's middle, and followed to the interface along any field there.", "check_against_measurements": {"summary": "The barriers were compared with published measurements on 249 pairs, whatever face was measured and with a pair's two barriers related by its measured gap, and were 0.45 eV off for electrons and 0.53 for holes (root mean square), with the largest misses on wide gaps. Their differences between two substrates under one metal beat predicting none, though for electrons only narrowly without the gaps of over 5 eV, but those between two metals on one substrate didn't: they were 0.44 eV off against 0.38, though 70% of those measured at 0.2 eV or more had the right sign. The works were compared with those of 62 pairs, mostly from liquid drops on ceramics or glass and then raised by 28% (the median by which the solid metals' calculated surface energies exceed their liquids' measured surface tensions), and were 0.76 J/m² too high on average, most of all on nitrides, SiC and diamond, and their differences were worse than predicting none (1.04 against 0.54 J/m²). The dipole is unchecked. Where two metals' barriers were calculated to differ by 0.65 eV or more, the measured difference was typically a third of that, so a ranking of metals is the calculation's, and may not hold in real contacts. The 25 electron barriers that were calculated at 0.6 eV or less, with 1.5 eV or more for holes, were 0.5 eV too low on average. About a fifth of the library was added after this comparison: most of its magnets, ordered alloys and semimetals, every crystal of over 24 atoms, and those with Pr, Nd or a noble gas. Eleven electron barriers with those metals, seven of them Cr's, were then 0.77 eV off, or 0.43 without Cr on BN, which was 2.2 eV too low. Three more were stopped unfinished.", "properties": {"electron barrier": {"bar": "missed, with an error in a change of substrate of 0.63 eV, against a bar of 0.40 and 1.31 for predicting no change", "least_change_taken_as_resolved": "0.65 eV"}, "hole barrier": {"bar": "missed, with an error in a change of substrate of 0.80 eV, against a bar of 0.40 and 1.71 for predicting no change", "least_change_taken_as_resolved": "0.8 eV"}}, "failed": {"a barrier's change between two metals on one substrate": "an error of 0.44 eV, against a bar of 0.40 and 0.38 for predicting no change", "work of separation": "an error in a change of 1.04 J/m², against a bar of 0.45 and 0.54 for predicting no change"}}, "known_limit": "Against measurements of liquid metals on crystals with a gap, this method's works of separation did worse than predicting no change. They are those of ideal, clean faces, and can be many times the measured ones, above all on diamond, SiC and nitrides.", "warnings": ["Nothing tests how far the two crystals would react in time, or whether this interface could be grown. Other faces, endings or oxygen contents can give very different values."], "caution": "Some of these results are doubtful; see the notes after them.", "substrate": {"formula": "Ag2GeS3", "space_group": "Cmc2_1", "lattice_lengths_A": [11.71, 6.995, 6.43], "face": "(100)", "cells_in_the_ending": 1, "outer_planes_before_relaxing": "Ag₂S₂, Ge₂S₂ at 1.8 Å", "on_the_relaxed_bare_face": "each element's outermost atom lies at a depth of 0.0 Å for S, 0.7 Å for Ag and 1.9 Å for Ge", "hse06_gap_eV": 1.62, "r2scan_rvv10_gap_without_spin_orbit_coupling_eV": 0.92, "spin_orbit_coupling_included": true, "bare_ionisation_energy_eV": 6.19, "bare_electron_affinity_eV": 4.57}, "film": {"formula": "TiSi", "space_group": "Pnma", "lattice_lengths_A": [6.5, 3.627, 4.988], "face": "(001)", "cells_in_the_ending": 1, "outer_planes_before_relaxing": "TiSi, TiSi at 1.2 Å, TiSi at 2.5 Å", "on_the_relaxed_bare_face": "each element's outermost atom lies at a depth of 0.0 Å for Si and 0.2 Å for Ti", "note": "The lattice lengths are the unstrained crystal's, and the bare levels the strained film's.", "bare_work_function_eV": 4.06}, "fit": "2 cells of TiSi(001) on 1 of Ag₂GeS₃(100), with [100] along [001], in 45.0 Å² and 88 atoms; the film is strained by −1.1% and −3.6% in the plane and +1.2% along its normal", "values": {"electron_barrier_eV": 0.98, "hole_barrier_eV": 0.64, "work_of_separation_J_per_m2": 1.62, "shortest_distance_across_A": 2.19, "interface_dipole_eV": -1.48}, "standard_errors": {}, "definitions": {"electron_barrier_eV": "The substrate's conduction edge less the Fermi level.", "hole_barrier_eV": "The Fermi level less the substrate's valence edge.", "work_of_separation_J_per_m2": "The energy to part the interface into two relaxed slabs, with the film still strained.", "shortest_distance_across_A": "The shortest distance between an atom of the substrate and one of the film.", "interface_dipole_eV": "How far joining raises the film's levels against the substrate's, from where a common vacuum level puts them."}, "search": ["the learned potential PET-MAD, with D3's dispersion, relaxed 32 placings, and has a work of separation of 1.76 J/m² for this one", "Ag₂GeS₃ ends, before relaxing and in one cell of its face, in Ag₂S₂, Ge₂S₂ at 1.8 Å", "TiSi ends, before relaxing and in one cell of its face, in TiSi, TiSi at 1.2 Å, TiSi at 2.5 Å"], "other_endings": [], "bonding": "shortest distance across 2.19 Å (Si–S, the film's atom first); contacts within 1.17 times their covalent radii and 0.7 Å of both atoms' shortest: Si–S 2.2 per nm² at 2.19 Å, Si–Ag 6.7 per nm² at 2.46–2.52 Å, Ti–S 8.9 per nm² at 2.48–2.52 Å, Ti–Ag 8.9 per nm² at 3.02–3.19 Å", "structure": {"cell_A": [[6.43, 0.0, 0.0], [0.0, 6.995, 0.0], [0.0, 0.0, 48.0]], "symbols": "S S Ag Ag Ge Ge S S Ag Ag S S S S Ag Ag Ge Ge S S Ag Ag S S S S Ag Ag Ge Ge S S Ag Ag S S S S Ag Ag Ge Ge S S Ag Ag S S Ti Si Si Ti Ti Si Si Ti Ti Si Si Ti Ti Si Si Ti Ti Si Si Ti Ti Si Si Ti Ti Si Si Ti Ti Si Si Ti Ti Si Si Ti Ti Si Si Ti", "substrate_atoms": 48, "positions_from_the_learned_potential_A": [[0.73, 2.04, 6.8], [3.94, 4.96, 6.79], [3.02, 2.77, 7.45], [6.22, 4.23, 7.44], [3.42, 5.89, 8.68], [0.21, 1.11, 8.68], [1.1, 6.01, 8.74], [4.32, 0.99, 8.75], [0.01, 4.48, 10.53], [3.22, 2.52, 10.53], [3.96, 4.89, 10.54], [0.74, 2.11, 10.55], [0.72, 5.64, 12.71], [3.93, 1.36, 12.71], [3.21, 5.96, 12.76], [6.42, 1.04, 12.76], [3.4, 2.38, 14.56], [0.18, 4.62, 14.56], [1.06, 2.51, 14.56], [4.28, 4.49, 14.56], [6.42, 1.04, 16.36], [3.21, 5.96, 16.36], [3.93, 1.36, 16.41], [0.72, 5.64, 16.41], [0.72, 2.14, 18.57], [3.93, 4.86, 18.57], [3.21, 2.46, 18.61], [6.42, 4.53, 18.61], [3.4, 5.87, 20.41], [0.18, 1.12, 20.41], [1.06, 6.01, 20.41], [4.28, 0.99, 20.41], [6.42, 4.53, 22.22], [3.21, 2.46, 22.22], [3.93, 4.86, 22.26], [0.72, 2.14, 22.26], [0.61, 5.64, 24.47], [3.97, 1.3, 24.49], [2.95, 6.13, 24.26], [0.05, 1.07, 24.52], [3.37, 2.56, 26.16], [0.02, 4.78, 26.42], [1.08, 2.58, 26.28], [4.31, 4.45, 25.59], [0.34, 1.34, 28.35], [6.02, 5.66, 28.78], [4.3, 2.23, 28.22], [3.2, 5.75, 28.31], [0.31, 0.51, 41.1], [5.03, 2.26, 41.21], [1.93, 2.26, 40.26], [3.73, 0.51, 39.98], [5.95, 2.26, 38.74], [1.34, 0.51, 38.68], [4.54, 0.51, 37.58], [2.74, 2.26, 37.52], [0.5, 0.51, 36.24], [5.13, 2.26, 36.15], [1.91, 2.26, 35.09], [3.71, 0.51, 35.0], [5.96, 2.26, 33.74], [1.32, 0.51, 33.65], [4.54, 0.53, 32.58], [2.73, 2.25, 32.51], [0.52, 0.51, 31.23], [5.19, 2.27, 31.11], [1.8, 2.3, 30.11], [3.64, 0.58, 29.97], [0.31, 4.01, 41.1], [5.03, 5.76, 41.21], [1.93, 5.76, 40.26], [3.73, 4.01, 39.98], [5.95, 5.76, 38.74], [1.34, 4.01, 38.68], [4.54, 4.01, 37.58], [2.74, 5.76, 37.52], [0.5, 4.01, 36.24], [5.13, 5.76, 36.15], [1.91, 5.76, 35.09], [3.71, 4.01, 35.0], [5.95, 5.75, 33.71], [1.33, 4.01, 33.66], [4.53, 3.99, 32.59], [2.72, 5.76, 32.43], [0.53, 4.03, 31.29], [5.09, 5.76, 31.15], [1.8, 5.75, 29.96], [3.65, 3.94, 29.98]], "relaxed_positions_A": [[0.73, 2.04, 6.8], [3.94, 4.96, 6.79], [3.02, 2.77, 7.45], [6.22, 4.23, 7.44], [3.42, 5.89, 8.68], [0.21, 1.11, 8.68], [1.1, 6.01, 8.74], [4.32, 0.99, 8.75], [0.01, 4.48, 10.53], [3.22, 2.52, 10.53], [3.96, 4.89, 10.54], [0.74, 2.11, 10.55], [0.72, 5.64, 12.71], [3.93, 1.36, 12.71], [3.21, 5.96, 12.76], [6.42, 1.04, 12.76], [3.4, 2.38, 14.56], [0.18, 4.62, 14.56], [1.06, 2.51, 14.56], [4.28, 4.49, 14.56], [6.42, 1.04, 16.36], [3.21, 5.96, 16.36], [3.93, 1.36, 16.41], [0.72, 5.64, 16.41], [0.72, 2.14, 18.57], [3.93, 4.86, 18.57], [3.21, 2.46, 18.61], [6.42, 4.53, 18.61], [3.4, 5.87, 20.41], [0.18, 1.12, 20.41], [1.06, 6.01, 20.41], [4.28, 0.99, 20.41], [6.42, 4.53, 22.22], [3.21, 2.46, 22.22], [3.93, 4.86, 22.26], [0.72, 2.14, 22.26], [0.59, 5.65, 24.48], [3.96, 1.29, 24.49], [2.94, 6.11, 24.29], [0.05, 1.1, 24.5], [3.35, 2.57, 26.14], [0.03, 4.79, 26.44], [1.07, 2.58, 26.28], [4.36, 4.42, 25.54], [0.34, 1.31, 28.33], [6.02, 5.64, 28.81], [4.26, 2.23, 28.22], [3.22, 5.75, 28.25], [0.31, 0.51, 41.14], [5.02, 2.26, 41.24], [1.92, 2.26, 40.3], [3.73, 0.51, 40.02], [5.95, 2.25, 38.77], [1.33, 0.51, 38.71], [4.54, 0.51, 37.62], [2.74, 2.26, 37.55], [0.5, 0.51, 36.28], [5.12, 2.25, 36.19], [1.91, 2.25, 35.13], [3.72, 0.51, 35.01], [5.93, 2.26, 33.76], [1.32, 0.5, 33.66], [4.53, 0.53, 32.57], [2.73, 2.25, 32.48], [0.51, 0.49, 31.24], [5.19, 2.27, 31.06], [1.76, 2.3, 30.09], [3.64, 0.56, 29.94], [0.31, 4.01, 41.14], [5.02, 5.76, 41.24], [1.92, 5.76, 40.3], [3.73, 4.01, 40.02], [5.95, 5.75, 38.77], [1.33, 4.01, 38.71], [4.54, 4.0, 37.62], [2.74, 5.75, 37.55], [0.5, 4.01, 36.28], [5.12, 5.75, 36.19], [1.91, 5.75, 35.13], [3.72, 4.0, 35.02], [5.92, 5.75, 33.73], [1.33, 4.01, 33.68], [4.53, 3.98, 32.59], [2.73, 5.75, 32.44], [0.54, 4.03, 31.31], [5.08, 5.74, 31.15], [1.83, 5.75, 29.93], [3.62, 3.94, 29.96]], "largest_force_eV_per_A": 0.016}, "notes_on_the_results": {"warnings": ["The joined cell has rearranged, moving an atom of Ag in Ag₂GeS₃ by 2.9 Å, and another search could end elsewhere.", "The crystals have begun to react or mix, and the values include that. These atoms have lost at least half of their shortest bonds to their own crystal, and are bonded to the other: 1 Ag of Ag₂GeS₃ (from S to Si) and 1 S of Ag₂GeS₃ (from Ag to Si)."]}, "run_times": ["structure search with the learned potential PET-MAD and D3 (88 atoms): 201 s on 16 vCPUs (AMD EPYC).", "r²SCAN+rVV10 potentials and edges of a bulk crystal in our DFT code (12 atoms): 7 s on 16 vCPUs (AMD EPYC).", "HSE06 band edges of a bulk crystal in our DFT code (12 atoms): 14 s on 16 vCPUs (AMD EPYC).", "r²SCAN+rVV10 relaxation of a slab in our DFT code, 3 runs (40 to 88 atoms): 31 to 226 s each on 16 vCPUs (Intel Xeon).", "r²SCAN+rVV10 single point of a slab in our DFT code, 3 runs (40 to 88 atoms): 23 to 335 s each on 16 vCPUs (Intel Xeon)."]}